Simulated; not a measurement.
{"formula": "Ga2GePo", "space_group": "I-42d", "property": "orbital make-up of the electronic states", "method": {"name": "r²SCAN+rVV10, with Löwdin's projections of the states", "program": "our DFT code", "known_error": "In our tests on 61 crystals, our DFT code and VASP agreed within 0.05 eV on a centre and 1 point on a share nine times in ten, but another choice of orbitals often changes a share by 10 to 60% of itself, and typically moves a centre by 0.1 eV, or by 0.3 for an early metal's d and 0.7 for a metal's p."}, "notes": ["Our DFT code projects the states on free atoms' orbitals, made orthogonal by Löwdin's method, and our own script averages over energy, so counts and shares are approximate.", "A shell's centre is the mean energy of the middle 80% of its filled states, over all its element's atoms, and its marks are the means around their 10% and 90% points. Its count includes its share of the bonds, so a formally empty shell has one too.", "Energies are from the Fermi level, and states are counted down to −17 eV. A shell may have gaps between its marks, so its centre is a mean and needn't be a level. Weight in a distant band can pull a mark far out, and the centre too.", "Densities of states are of both spins, and are converged to about 5%, except beside narrow peaks and in dips. Those at the Fermi level are averaged over about 0.1 eV, so beside a steep edge they take in its tail.", "The rest of the states lies in shells that aren't named, such as most elements' outer s, or in no orbital, as between the atoms.", "These states are calculated without spin–orbit coupling, which would split Po 6p.", "The remaining notes are on the crystal's structure and ground state.", "Nearly all the compounds of Po from which the hull is built are copies of like elements' compounds, so a missing competing phase is likelier than usual."], "caution": "The crystal's structure or ground state is in some doubt; see the notes after the results.", "values": {"filled_shells": {"Ga 4s": {"electrons_per_atom": 1.2, "centre_eV": -6.63, "lower_mark_eV": -10.5, "upper_mark_eV": -3.0}, "Ga 4p": {"electrons_per_atom": 1.9, "centre_eV": -3.84, "lower_mark_eV": -11.1, "upper_mark_eV": -1.2}, "Ge 4s": {"electrons_per_atom": 1.2, "centre_eV": -8.89, "lower_mark_eV": -10.2, "upper_mark_eV": -4.5}, "Ge 4p": {"electrons_per_atom": 2.9, "centre_eV": -3.0, "lower_mark_eV": -6.7, "upper_mark_eV": -0.9}, "Po 6p": {"electrons_per_atom": 4.0, "centre_eV": -3.13, "lower_mark_eV": -6.3, "upper_mark_eV": -1.2}}, "states_at_the_fermi_level_per_eV_per_atom": 0.001, "mean_states_per_eV_per_atom_in_ranges_from_the_fermi_level": {"−1.5 to 0 eV": 0.34, "−0.3 to 0 eV": 0.062, "0 to 0.3 eV": 0.0, "0 to 1.5 eV": 0.15}, "shares_at_the_fermi_level_percent": {"Po 6p": 40, "Ge 4p": 37, "Ga 4p": 18, "Ga 4s": 3, "the rest": 2}, "states_at_the_fermi_level_per_eV_per_atom_of_its_element": {"Ga 4s": 0.0, "Ga 4p": 0.0, "Ge 4s": 0.0, "Ge 4p": 0.002, "Po 6p": 0.002}}, "structure": {"cell": {"a": 6.04, "c": 12.055}, "sites": [["Ga", "8d", 0.1952, 0.25, 0.125], ["Ge", "4a", 0, 0, 0], ["Po", "4b", 0, 0, 0.5]], "relaxed_in": "r²SCAN+rVV10", "starting_structure": "a guess, made by putting other elements into another crystal's structure, with its cell estimated from like compounds, by learned potentials and a fit to DFT's volumes"}, "ground_state": {"method": "r²SCAN+rVV10", "program": "our DFT code", "energy_above_hull_meV_per_atom": 6, "magnetic_order": "none"}, "notes_on_the_results": {"notes": ["Within 1.5 eV of the Fermi level the density of states, per eV and atom and averaged over about 0.1 eV, is highest (0.62) at −1.35 eV. Unaveraged, it is under 0.002, as in a gap or a very light band, from about −0.01 to +0.49 eV.", "The remaining notes are on the crystal's structure and ground state.", "The ground state's bands, in r²SCAN+rVV10, touch or overlap only slightly, and that functional can close a real gap."]}, "run_times": {"this_property": ["Our DFT code, r²SCAN+rVV10 single point with density of states (8 atoms, 7×7×7 k-mesh, 12×12×12 k-mesh for the density of states): 54 s on 16 vCPUs (Intel Xeon)."]}}